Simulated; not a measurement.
{"series": "Ordered monolayers: Si–H* + R–CH=CH₂ → Si–CH₂CH₂R*; Si(111), with one H on each top Si atom; 3.13 molecules per nm²", "what_changes": "the tail", "about": "These values are gathered from the members' own records, and the series may have further members that aren't given here. A pair of members is compared in the methods that have both. The methods disagree on it if two put it in opposite orders, each by more than any stated margin, and it's otherwise too close to tell if one is within that margin. Signs are counted likewise. A percentage is null where the mean size is within the margin. Agreement between methods doesn't show that they're right.", "quantities": [{"quantity": "the energy of the equation, per molecule, in eV", "methods_and_checks": ["Plane-wave PAW DFT in VASP 6.6.1, at 0 K with no vibrations. rev-vdW-DF2 relaxed the structures, and r²SCAN+rVV10, optB88-vdW and BEEF-vdW are single points on those. These calculations missed our marks against measured monolayers, as their changes of work function are off by 69 to 87%, mostly too negative, and their energies are unchecked. A second, harder search of 55 random layers found a packing over 0.1 eV lower for 3 of them, by up to 0.3 eV (16%). It moved their changes of work function, which depend strongly on the packing, by about 0.14 eV (12%) on average, and by up to 1.6 eV."], "members": [{"member": "R = ethyl", "rev-vdW-DF2": -1.51, "r²SCAN+rVV10": -1.59, "optB88-vdW": -1.56, "BEEF-vdW": -1.28}, {"member": "R = butyl", "rev-vdW-DF2": -1.65, "r²SCAN+rVV10": -1.71, "optB88-vdW": -1.76, "BEEF-vdW": -1.44}, {"member": "R = 1H,1H,2H,2H-perfluorohexyl", "rev-vdW-DF2": -1.82, "r²SCAN+rVV10": -1.97, "optB88-vdW": -2.1, "BEEF-vdW": -1.67}, {"member": "R = pentafluorophenyl", "rev-vdW-DF2": -1.71, "r²SCAN+rVV10": -1.82, "optB88-vdW": -1.86, "BEEF-vdW": -1.54}, {"member": "R = phenyl", "rev-vdW-DF2": -1.57, "r²SCAN+rVV10": -1.65, "optB88-vdW": -1.67, "BEEF-vdW": -1.36}, {"member": "R = benzyl", "rev-vdW-DF2": -1.8, "r²SCAN+rVV10": -1.89, "optB88-vdW": -1.96, "BEEF-vdW": -1.53}, {"member": "R = octyl", "rev-vdW-DF2": -1.92, "r²SCAN+rVV10": -1.98, "optB88-vdW": -2.17, "BEEF-vdW": -1.65}, {"member": "R = 1H,1H,2H,2H-perfluorodecyl", "rev-vdW-DF2": -2.07, "r²SCAN+rVV10": -2.26, "optB88-vdW": -2.53, "BEEF-vdW": -2.06}, {"member": "R = 11-aminoundecyl", "rev-vdW-DF2": -2.3, "r²SCAN+rVV10": -2.38, "optB88-vdW": -2.69, "BEEF-vdW": -1.87}, {"member": "R = undec-10-enyl", "rev-vdW-DF2": -2.16, "r²SCAN+rVV10": -2.21, "optB88-vdW": -2.51, "BEEF-vdW": -1.83}, {"member": "R = undecyl", "rev-vdW-DF2": -2.22, "r²SCAN+rVV10": -2.28, "optB88-vdW": -2.58, "BEEF-vdW": -1.84}, {"member": "R = 12,12,12-trifluorododecyl", "rev-vdW-DF2": -2.31, "r²SCAN+rVV10": -2.39, "optB88-vdW": -2.74, "BEEF-vdW": -1.97}, {"member": "R = biphenyl-4-yl", "rev-vdW-DF2": -1.89, "r²SCAN+rVV10": -1.96, "optB88-vdW": -2.13, "BEEF-vdW": -1.6}, {"member": "R = dodecyl", "rev-vdW-DF2": -2.28, "r²SCAN+rVV10": -2.34, "optB88-vdW": -2.68, "BEEF-vdW": -1.91}, {"member": "R = octadecyl", "rev-vdW-DF2": -2.79, "r²SCAN+rVV10": -2.87, "optB88-vdW": -3.41, "BEEF-vdW": -2.24}], "agreement": {"margin": 0.1, "all methods": {"on_each_member's_sign": {"agree": 15, "disagree": 0}, "on_each_pair's_order": {"agree": 79, "disagree": 3, "too_close_to_tell": 23}}, "r²SCAN+rVV10 against rev-vdW-DF2": {"on_each_member's_sign": {"agree": 15, "disagree": 0}, "on_each_pair's_order": {"agree": 85, "disagree": 0, "too_close_to_tell": 20}, "mean_difference": -0.0867, "mean_absolute_difference_as_percent_of_the_mean_size": 4.3, "mean_absolute_difference_in_changes_between_members_as_percent_of_their_mean_size": 9.4}, "optB88-vdW against rev-vdW-DF2": {"on_each_member's_sign": {"agree": 15, "disagree": 0}, "on_each_pair's_order": {"agree": 87, "disagree": 0, "too_close_to_tell": 18}, "mean_difference": -0.29, "mean_absolute_difference_as_percent_of_the_mean_size": 14.5, "mean_absolute_difference_in_changes_between_members_as_percent_of_their_mean_size": 46.5}, "BEEF-vdW against rev-vdW-DF2": {"on_each_member's_sign": {"agree": 15, "disagree": 0}, "on_each_pair's_order": {"agree": 80, "disagree": 3, "too_close_to_tell": 22}, "mean_difference": 0.281, "mean_absolute_difference_as_percent_of_the_mean_size": 14.0, "mean_absolute_difference_in_changes_between_members_as_percent_of_their_mean_size": 36.9}}}, {"quantity": "the change of work function, in eV", "methods_and_checks": ["Plane-wave PAW DFT in VASP 6.6.1, at 0 K with no vibrations. rev-vdW-DF2 relaxed the structures, and r²SCAN+rVV10, optB88-vdW and BEEF-vdW are single points on those. These calculations missed our marks against measured monolayers, as their changes of work function are off by 69 to 87%, mostly too negative, and their energies are unchecked. A second, harder search of 55 random layers found a packing over 0.1 eV lower for 3 of them, by up to 0.3 eV (16%). It moved their changes of work function, which depend strongly on the packing, by about 0.14 eV (12%) on average, and by up to 1.6 eV."], "members": [{"member": "R = ethyl", "rev-vdW-DF2": -0.63, "r²SCAN+rVV10": -0.64, "optB88-vdW": -0.63, "BEEF-vdW": -0.62}, {"member": "R = butyl", "rev-vdW-DF2": -0.61, "r²SCAN+rVV10": -0.61, "optB88-vdW": -0.61, "BEEF-vdW": -0.6}, {"member": "R = 1H,1H,2H,2H-perfluorohexyl", "rev-vdW-DF2": 0.33, "r²SCAN+rVV10": 0.34, "optB88-vdW": 0.33, "BEEF-vdW": 0.33}, {"member": "R = pentafluorophenyl", "rev-vdW-DF2": 0.91, "r²SCAN+rVV10": 0.91, "optB88-vdW": 0.92, "BEEF-vdW": 0.94}, {"member": "R = phenyl", "rev-vdW-DF2": -0.42, "r²SCAN+rVV10": -0.41, "optB88-vdW": -0.42, "BEEF-vdW": -0.41}, {"member": "R = benzyl", "rev-vdW-DF2": -0.45, "r²SCAN+rVV10": -0.43, "optB88-vdW": -0.45, "BEEF-vdW": -0.45}, {"member": "R = octyl", "rev-vdW-DF2": -0.68, "r²SCAN+rVV10": -0.68, "optB88-vdW": -0.68, "BEEF-vdW": -0.68}, {"member": "R = 1H,1H,2H,2H-perfluorodecyl", "rev-vdW-DF2": 0.67, "r²SCAN+rVV10": 0.69, "optB88-vdW": 0.67, "BEEF-vdW": 0.68}, {"member": "R = 11-aminoundecyl", "rev-vdW-DF2": -1.38, "r²SCAN+rVV10": -1.39, "optB88-vdW": -1.38, "BEEF-vdW": -1.35}, {"member": "R = undec-10-enyl", "rev-vdW-DF2": -0.49, "r²SCAN+rVV10": -0.48, "optB88-vdW": -0.49, "BEEF-vdW": -0.49}, {"member": "R = undecyl", "rev-vdW-DF2": -0.61, "r²SCAN+rVV10": -0.61, "optB88-vdW": -0.61, "BEEF-vdW": -0.6}, {"member": "R = 12,12,12-trifluorododecyl", "rev-vdW-DF2": -0.1, "r²SCAN+rVV10": -0.09, "optB88-vdW": -0.1, "BEEF-vdW": -0.1}, {"member": "R = biphenyl-4-yl", "rev-vdW-DF2": -0.37, "r²SCAN+rVV10": -0.35, "optB88-vdW": -0.37, "BEEF-vdW": -0.36}, {"member": "R = dodecyl", "rev-vdW-DF2": -0.67, "r²SCAN+rVV10": -0.67, "optB88-vdW": -0.67, "BEEF-vdW": -0.67}, {"member": "R = octadecyl", "rev-vdW-DF2": -0.68, "r²SCAN+rVV10": -0.68, "optB88-vdW": -0.68, "BEEF-vdW": -0.68}], "agreement": {"margin": 0.3, "all methods": {"on_each_member's_sign": {"agree": 14, "disagree": 0, "too_close_to_tell": 1}, "on_each_pair's_order": {"agree": 60, "disagree": 0, "too_close_to_tell": 45}}, "r²SCAN+rVV10 against rev-vdW-DF2": {"on_each_member's_sign": {"agree": 14, "disagree": 0, "too_close_to_tell": 1}, "on_each_pair's_order": {"agree": 60, "disagree": 0, "too_close_to_tell": 45}, "mean_difference": 0.00533, "mean_absolute_difference_as_percent_of_the_mean_size": 1.3, "mean_absolute_difference_in_changes_between_members_as_percent_of_their_mean_size": 1.8}, "optB88-vdW against rev-vdW-DF2": {"on_each_member's_sign": {"agree": 14, "disagree": 0, "too_close_to_tell": 1}, "on_each_pair's_order": {"agree": 60, "disagree": 0, "too_close_to_tell": 45}, "mean_difference": 0.000667, "mean_absolute_difference_as_percent_of_the_mean_size": 0.1, "mean_absolute_difference_in_changes_between_members_as_percent_of_their_mean_size": 0.2}, "BEEF-vdW against rev-vdW-DF2": {"on_each_member's_sign": {"agree": 14, "disagree": 0, "too_close_to_tell": 1}, "on_each_pair's_order": {"agree": 60, "disagree": 0, "too_close_to_tell": 45}, "mean_difference": 0.008, "mean_absolute_difference_as_percent_of_the_mean_size": 1.3, "mean_absolute_difference_in_changes_between_members_as_percent_of_their_mean_size": 1.6}}}]}